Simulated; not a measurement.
{"material": "F-43m CdS(110) on Pnma Sb₂Se₃(100)", "family": "junctions of semiconductors and insulators", "design": {"substrate": "Sb2Se3", "film": "CdS F-43m", "fit": 1}, "method": "One abrupt interface between two stoichiometric slabs in vacuum, at 0 K, with the film strained to the substrate. Indices are on the axes of each space group's standard setting. Each crystal was relaxed beforehand in r²SCAN+rVV10 in VASP. The learned potential PET-MAD ranked its faces and endings, and with D3 chose the arrangement, and but for magnetic metals and some other magnets set the film's thinning and inner displacements and each slab's far face, which DFT holds as they are. r²SCAN+rVV10 in our DFT code (PAW, 480 eV, dipole correction) relaxed up to 6 Å on each side of the interface, and the same atoms of each slab alone, for up to three pairs of endings. The values are those of the pair with the highest work of separation less the cost of its two cuts, which is the potential's less what the bare slabs gain in DFT. Band edges are those of the unstrained bulk crystals in HSE06, plus any spin–orbit shift from r²SCAN in VASP, lined up by the atoms' potentials in each slab's middle, and followed to the interface along any field there.", "check_against_measurements": {"summary": "The valence offsets were compared with published measurements on 103 pairs, whatever face was measured, and the conduction offsets on 40, many of them derived from measured gaps. They were 0.91 and 0.93 eV off (root mean square). Half of the valence offsets were within 0.38 eV, but 19 missed by over 1 eV, and the worst by 3.9 eV. Sorted afterwards, those with a face that is said to be made neutral by a partly filled plane, or with a warning of a field, did no better than predicting no change, and those with a gap of over 6 eV were about 1.2 eV off. The work and the dipole are unchecked. About a fifth of the library was added after this comparison: most of its magnets, ordered alloys and semimetals, every crystal of over 24 atoms, and those with Pr, Nd or a noble gas.", "properties": {"valence offset": {"bar": "missed, with a mean error in a change of 0.92 eV, against a bar of 0.35 and 1.76 for predicting no change", "least_change_taken_as_resolved": "0.95 eV"}, "conduction offset": {"bar": "missed, with a mean error in a change of 0.70 eV, against a bar of 0.35 and 1.42 for predicting no change", "least_change_taken_as_resolved": "0.95 eV"}}}, "known_limit": "Our DFT code often warns that a k-mesh, which is shifted off Γ, lacks the crystal's symmetry. For 107 bulk crystals with that warning, the HSE06 gaps were within 0.1 eV of VASP's. Its effect on the slabs is untested.", "warnings": ["Nothing tests how far the two crystals would react in time, or whether this interface could be grown. Other faces, endings or oxygen contents can give very different values."], "substrate": {"formula": "Sb2Se3", "space_group": "Pnma", "lattice_lengths_A": [11.993, 3.991, 11.636], "face": "(100)", "cells_in_the_ending": 1, "outer_planes_before_relaxing": "Se, SbSe at 0.9 Å, SbSe at 2.0 Å, SbSe at 3.0 Å", "on_the_relaxed_bare_face": "each element's outermost atom lies at a depth of 0.0 Å for Se and 0.9 Å for Sb", "hse06_gap_eV": 1.34, "r2scan_rvv10_gap_without_spin_orbit_coupling_eV": 1.12, "spin_orbit_coupling_included": true, "bare_ionisation_energy_eV": 5.47, "bare_electron_affinity_eV": 4.13}, "film": {"formula": "CdS", "space_group": "F-43m", "lattice_lengths_A": [5.862, 5.862, 5.862], "face": "(110)", "cells_in_the_ending": 1, "outer_planes_before_relaxing": "CdS, CdS at 2.1 Å", "on_the_relaxed_bare_face": "each element's outermost atom lies at a depth of 0.0 Å for S and 0.7 Å for Cd", "note": "The lattice lengths are the unstrained crystal's, and the bare levels the strained film's.", "hse06_gap_eV": 2.11, "r2scan_rvv10_gap_without_spin_orbit_coupling_eV": 1.5, "spin_orbit_coupling_included": true, "bare_ionisation_energy_eV": 6.69, "bare_electron_affinity_eV": 4.58}, "fit": "2 cells of CdS(110) on 1 of Sb₂Se₃(100), with [1-10] along [010], in 46.4 Å² and 84 atoms; the film is strained by −0.8% and −3.7% in the plane and +2.2% along its normal", "values": {"valence_offset_eV": -0.58, "conduction_offset_eV": 0.19, "work_of_separation_J_per_m2": 0.36, "shortest_distance_across_A": 3.09, "interface_dipole_eV": 0.64, "alignment": "straddling (type I), with the lower conduction edge in Sb₂Se₃ and the higher valence edge in Sb₂Se₃"}, "standard_errors": {}, "definitions": {"valence_offset_eV": "The film's valence edge less the substrate's.", "conduction_offset_eV": "The film's conduction edge less the substrate's.", "work_of_separation_J_per_m2": "The energy to part the interface into two relaxed slabs, with the film still strained.", "shortest_distance_across_A": "The shortest distance between an atom of the substrate and one of the film.", "interface_dipole_eV": "How far joining raises the film's levels against the substrate's, from where a common vacuum level puts them."}, "search": ["the learned potential PET-MAD, with D3's dispersion, relaxed 32 placings, and has a work of separation of 0.36 J/m² for this one", "Sb₂Se₃ ends, before relaxing and in one cell of its face, in Se, SbSe at 0.9 Å, SbSe at 2.0 Å, SbSe at 3.0 Å", "CdS ends, before relaxing and in one cell of its face, in CdS, CdS at 2.1 Å"], "other_endings": [], "bonding": "shortest distance across 3.09 Å (Cd–Se, the film's atom first); contacts within 1.17 times their covalent radii and 0.7 Å of both atoms' shortest: none", "structure": {"cell_A": [[3.991, 0.0, 0.0], [0.0, 11.636, 0.0], [0.0, 0.0, 60.48]], "symbols": "Se Sb Se Se Sb Sb Se Se Sb Se Se Sb Se Se Sb Sb Se Se Sb Se Se Sb Se Se Sb Sb Se Se Sb Se Se Sb Se Se Sb Sb Se Se Sb Se Cd S Cd S Cd S Cd S Cd S Cd S Cd S Cd S Cd S Cd S Cd S Cd S Cd S Cd S Cd S Cd S Cd S Cd S Cd S Cd S Cd S Cd S", "substrate_atoms": 40, "positions_from_the_learned_potential_A": [[0.99, 2.22, 7.01], [2.99, 0.53, 7.89], [2.99, 5.28, 7.83], [1.0, 10.08, 9.01], [0.99, 4.04, 9.08], [2.99, 7.88, 9.99], [2.99, 1.49, 10.26], [0.99, 6.42, 11.1], [0.99, 11.21, 11.34], [2.99, 9.39, 12.16], [1.0, 3.57, 13.12], [2.99, 5.38, 13.9], [2.99, 0.63, 14.11], [1.0, 7.3, 15.0], [1.0, 2.0, 15.28], [2.99, 9.64, 16.0], [2.99, 4.33, 16.28], [1.0, 11.0, 17.17], [1.0, 6.26, 17.38], [2.99, 8.07, 18.16], [1.0, 2.25, 19.11], [2.99, 0.44, 19.89], [2.99, 5.18, 20.11], [1.0, 10.15, 21.0], [1.0, 3.82, 21.28], [2.99, 7.81, 22.0], [2.99, 1.49, 22.28], [1.0, 6.45, 23.17], [1.0, 11.2, 23.38], [2.99, 9.39, 24.16], [1.02, 3.63, 25.13], [3.02, 5.46, 25.95], [3.01, 0.65, 26.14], [1.02, 7.33, 27.03], [1.01, 2.07, 27.26], [3.01, 9.77, 28.07], [3.02, 4.36, 28.31], [1.02, 11.06, 29.28], [1.01, 6.3, 29.41], [3.01, 8.11, 30.2], [1.02, 10.04, 52.78], [3.02, 11.28, 53.47], [3.02, 0.89, 51.31], [1.02, 2.42, 51.1], [1.02, 9.66, 49.01], [3.02, 11.19, 49.11], [3.02, 0.88, 46.96], [1.02, 2.42, 46.95], [1.02, 9.61, 44.84], [3.01, 11.14, 44.84], [3.02, 0.88, 42.72], [1.02, 2.42, 42.72], [1.02, 9.61, 40.6], [3.01, 11.14, 40.6], [3.02, 0.88, 38.48], [1.02, 2.42, 38.48], [1.02, 9.48, 36.3], [3.01, 11.01, 36.46], [3.01, 0.77, 34.38], [1.02, 2.31, 34.61], [1.01, 10.1, 32.21], [3.01, 11.56, 32.08], [1.02, 4.23, 52.78], [3.02, 5.46, 53.47], [3.02, 6.71, 51.31], [1.02, 8.24, 51.1], [1.02, 3.84, 49.01], [3.02, 5.37, 49.11], [3.02, 6.7, 46.96], [1.02, 8.23, 46.95], [1.02, 3.79, 44.84], [3.01, 5.32, 44.84], [3.02, 6.7, 42.72], [1.02, 8.23, 42.72], [1.02, 3.79, 40.6], [3.01, 5.32, 40.6], [3.02, 6.7, 38.48], [1.02, 8.23, 38.48], [1.02, 3.96, 36.51], [3.02, 5.49, 36.26], [3.01, 6.76, 34.0], [1.02, 8.3, 34.04], [1.02, 3.91, 32.8], [3.02, 5.13, 32.04]], "relaxed_positions_A": [[0.99, 2.22, 7.01], [2.99, 0.53, 7.89], [2.99, 5.28, 7.83], [1.0, 10.08, 9.01], [0.99, 4.04, 9.08], [2.99, 7.88, 9.99], [2.99, 1.49, 10.26], [0.99, 6.42, 11.1], [0.99, 11.21, 11.34], [2.99, 9.39, 12.16], [1.0, 3.57, 13.12], [2.99, 5.38, 13.9], [2.99, 0.63, 14.11], [1.0, 7.3, 15.0], [1.0, 2.0, 15.28], [2.99, 9.64, 16.0], [2.99, 4.33, 16.28], [1.0, 11.0, 17.17], [1.0, 6.26, 17.38], [2.99, 8.07, 18.16], [1.0, 2.25, 19.11], [2.99, 0.44, 19.89], [2.99, 5.18, 20.11], [1.0, 10.15, 21.0], [1.0, 3.82, 21.28], [2.99, 7.81, 22.0], [2.99, 1.49, 22.28], [1.0, 6.45, 23.17], [1.0, 11.2, 23.38], [2.99, 9.39, 24.16], [1.02, 3.62, 25.13], [3.02, 5.46, 25.94], [3.01, 0.66, 26.12], [1.02, 7.33, 27.02], [1.01, 2.06, 27.25], [3.01, 9.77, 28.05], [3.01, 4.38, 28.31], [1.02, 11.06, 29.25], [1.01, 6.3, 29.41], [3.01, 8.13, 30.19], [1.02, 10.04, 52.78], [3.02, 11.27, 53.47], [3.02, 0.88, 51.3], [1.02, 2.41, 51.1], [1.02, 9.65, 49.01], [3.01, 11.18, 49.11], [3.01, 0.87, 46.95], [1.02, 2.41, 46.95], [1.02, 9.6, 44.84], [3.01, 11.13, 44.84], [3.01, 0.87, 42.72], [1.02, 2.41, 42.72], [1.02, 9.6, 40.6], [3.01, 11.13, 40.6], [3.01, 0.87, 38.48], [1.02, 2.41, 38.48], [1.02, 9.47, 36.29], [3.01, 11.0, 36.46], [3.01, 0.78, 34.39], [1.02, 2.32, 34.6], [1.02, 10.09, 32.19], [3.01, 11.56, 32.09], [1.02, 4.22, 52.78], [3.02, 5.45, 53.47], [3.02, 6.7, 51.3], [1.02, 8.23, 51.1], [1.02, 3.83, 49.01], [3.01, 5.36, 49.11], [3.01, 6.69, 46.95], [1.02, 8.23, 46.95], [1.02, 3.78, 44.84], [3.01, 5.32, 44.84], [3.01, 6.69, 42.72], [1.02, 8.23, 42.72], [1.02, 3.78, 40.6], [3.01, 5.32, 40.6], [3.01, 6.69, 38.48], [1.02, 8.23, 38.48], [1.02, 3.96, 36.51], [3.02, 5.48, 36.26], [3.02, 6.75, 34.0], [1.02, 8.3, 34.03], [1.02, 3.89, 32.77], [3.02, 5.13, 32.02]], "largest_force_eV_per_A": 0.014}, "run_times": ["structure search with the learned potential PET-MAD and D3 (84 atoms): 140 s on 16 vCPUs (Intel Xeon).", "r²SCAN+rVV10 potentials and edges of a bulk crystal in our DFT code, 2 runs (2 to 20 atoms): 13 to 27 s each on 16 vCPUs (AMD EPYC, Intel Xeon).", "HSE06 band edges of a bulk crystal in our DFT code, 2 runs (2 to 20 atoms): 7 to 43 s each on 16 vCPUs (AMD EPYC, Intel Xeon).", "r²SCAN+rVV10 relaxation of a slab in our DFT code, 3 runs (40 to 84 atoms): 32 to 169 s each on 16 vCPUs (AMD EPYC).", "r²SCAN+rVV10 single point of a slab in our DFT code, 3 runs (40 to 84 atoms): 25 to 146 s each on 16 vCPUs (AMD EPYC)."]}